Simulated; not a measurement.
{"formula": "La3GdZr4O14", "space_group": "R-3m", "property": "band gap", "method": {"name": "HSE06, without phonons or spin–orbit coupling", "program": "dft", "known_error": "In our tests on crystals other than halides to which it gave 4 to 6 eV, HSE06 missed 14 measured band gaps by 0.4 eV on average, nearly always too narrow, and 28 edges of absorption by as much, either way."}, "notes": ["The least direct gap is taken within one spin.", "HSE06 with spin–orbit coupling isn't set up here for magnets.", "Coordinates of k are in the reciprocal axes of the conventional cell.", "The remaining notes are on the crystal's structure and ground state.", "r²SCAN can choose the wrong magnetic order, or give one to a crystal that really has none."], "caution": "The crystal's structure or ground state is in some doubt; see the notes after the results.", "values": {"band_gap_eV": 5.3, "gap_type": "indirect", "valence_top_at": "zone-boundary point k = (0, 0.5, 1)", "conduction_bottom_at": "Γ", "least_direct_gap_eV": 5.35, "least_direct_gap_at": "Γ", "band_gap_with_spin_orbit_eV": null}, "structure": {"cell": {"a": 7.605, "c": 18.629}, "sites": [["La", "9d", 0.5, 0, 0.5], ["Gd", "3a", 0, 0, 0], ["Zr", "3b", 0, 0, 0.5], ["Zr", "9e", 0.5, 0, 0], ["O", "6c", 0, 0, 0.1206], ["O", "18h", 0.1386, 0.8614, 0.4443], ["O", "18h", 0.1397, 0.8603, 0.6935]], "relaxed_in": "r²SCAN", "starting_structure": "a guess, made by putting other elements into another crystal's structure, and relaxing or resizing it with learned potentials"}, "ground_state": {"method": "r²SCAN", "program": "dft", "energy_above_hull_meV_per_atom": 6, "band_gap_eV": 4.26, "magnetic_order": "ferromagnetic", "kind_of_order_is_decided_in_this_method": false}, "notes_on_the_results": {"notes": ["Both edges belong to the majority spin.", "The remaining notes are on the crystal's structure and ground state.", "The magnetic order is undecided, since the lowest states are too close to rank with confidence. The spins lie 7.6 Å or more apart and hardly couple, so they would be paramagnetic at all but the lowest temperatures.", "The gap depends on the order: in r²SCAN and on the same k-points, another state, with opposed spins and no net moment, has a gap that is 0.05 eV wider."]}, "run_times": {"this_property": ["HSE06 single point with band energies (22 atoms, 16 k-points, bands at 2 k-points, spin-polarised): 60 s on 16 vCPUs (Intel Xeon)."]}}